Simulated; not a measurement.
{"material": "Cmce Ga(001) on P6₃mc ZnS(0001)A [4H polytype]", "family": "metals on semiconductors and insulators", "design": {"substrate": "ZnS P6_3mc", "film": "Ga", "fit": 1}, "method": "One abrupt interface between two stoichiometric slabs in vacuum, at 0 K, with the film strained to the substrate. Indices are on the axes of each space group's standard setting. Each crystal was relaxed beforehand in r²SCAN+rVV10 in VASP. The learned potential PET-MAD ranked its faces and endings, and with D3 chose the arrangement, and but for magnetic metals and some other magnets set the film's thinning and inner displacements and each slab's far face, which DFT holds as they are. r²SCAN+rVV10 in our DFT code (PAW, 480 eV, dipole correction) relaxed up to 6 Å on each side of the interface, and the same atoms of each slab alone, for up to three pairs of endings. The values are those of the pair with the highest work of separation less the cost of its two cuts, which is the potential's less what the bare slabs gain in DFT. Band edges are those of the unstrained bulk crystals in HSE06, plus any spin–orbit shift from r²SCAN in VASP, lined up by the atoms' potentials in each slab's middle, and followed to the interface along any field there.", "check_against_measurements": {"summary": "The barriers were compared with published measurements on 249 pairs, whatever face was measured and with a pair's two barriers related by its measured gap, and were 0.45 eV off for electrons and 0.53 for holes (root mean square), with the largest misses on wide gaps. Their differences between two substrates under one metal beat predicting none, though for electrons only narrowly without the gaps of over 5 eV, but those between two metals on one substrate didn't: they were 0.44 eV off against 0.38, though 70% of those measured at 0.2 eV or more had the right sign. The works were compared with those of 62 pairs, mostly from liquid drops on ceramics or glass and then raised by 28% (the median by which the solid metals' calculated surface energies exceed their liquids' measured surface tensions), and were 0.76 J/m² too high on average, most of all on nitrides, SiC and diamond, and their differences were worse than predicting none (1.04 against 0.54 J/m²). The dipole is unchecked. Where two metals' barriers were calculated to differ by 0.65 eV or more, the measured difference was typically a third of that, so a ranking of metals is the calculation's, and may not hold in real contacts. The 25 electron barriers that were calculated at 0.6 eV or less, with 1.5 eV or more for holes, were 0.5 eV too low on average. About a fifth of the library was added after this comparison: most of its magnets, ordered alloys and semimetals, every crystal of over 24 atoms, and those with Pr, Nd or a noble gas. Eleven electron barriers with those metals, seven of them Cr's, were then 0.77 eV off, or 0.43 without Cr on BN, which was 2.2 eV too low. Three more were stopped unfinished.", "properties": {"electron barrier": {"bar": "missed, with an error in a change of substrate of 0.63 eV, against a bar of 0.40 and 1.31 for predicting no change", "least_change_taken_as_resolved": "0.65 eV"}, "hole barrier": {"bar": "missed, with an error in a change of substrate of 0.80 eV, against a bar of 0.40 and 1.71 for predicting no change", "least_change_taken_as_resolved": "0.8 eV"}}, "failed": {"a barrier's change between two metals on one substrate": "an error of 0.44 eV, against a bar of 0.40 and 0.38 for predicting no change", "work of separation": "an error in a change of 1.04 J/m², against a bar of 0.45 and 0.54 for predicting no change"}}, "warnings": ["Nothing tests how far the two crystals would react in time, or whether this interface could be grown. Other faces, endings or oxygen contents can give very different values."], "caution": "Some of these results are doubtful; see the notes after them.", "substrate": {"formula": "ZnS", "space_group": "P6_3mc", "lattice_lengths_A": [3.796, 3.796, 12.425], "face": "(0001)A", "cells_in_the_ending": 4, "outer_planes_before_relaxing": "S, Zn₄ at 2.3 Å", "on_the_relaxed_bare_face": "each element's outermost atom lies at a depth of 0.0 Å for S and 1.4 Å for Zn", "hse06_gap_eV": 3.44, "r2scan_rvv10_gap_without_spin_orbit_coupling_eV": 2.73, "spin_orbit_coupling_included": true, "bare_ionisation_energy_eV": 6.92, "bare_electron_affinity_eV": 3.48}, "film": {"formula": "Ga", "space_group": "Cmce", "lattice_lengths_A": [4.465, 7.564, 4.483], "face": "(001)", "cells_in_the_ending": 1, "outer_planes_before_relaxing": "Ga, Ga at 0.8 Å, Ga at 2.2 Å, Ga at 3.0 Å", "note": "The lattice lengths are the unstrained crystal's, and the bare levels the strained film's.", "bare_work_function_eV": 4.23}, "fit": "3 cells of Ga(001) on 4 of ZnS(0001)A, with [3-10] along [11-20], in 49.9 Å² and 100 atoms; the film is strained by +0.4% and −1.8% in the plane and +1.4% along its normal", "values": {"electron_barrier_eV": 1.73, "hole_barrier_eV": 1.72, "work_of_separation_J_per_m2": 0.96, "shortest_distance_across_A": 2.32, "interface_dipole_eV": -0.98}, "standard_errors": {}, "definitions": {"electron_barrier_eV": "The substrate's conduction edge less the Fermi level.", "hole_barrier_eV": "The Fermi level less the substrate's valence edge.", "work_of_separation_J_per_m2": "The energy to part the interface into two relaxed slabs, with the film still strained.", "shortest_distance_across_A": "The shortest distance between an atom of the substrate and one of the film.", "interface_dipole_eV": "How far joining raises the film's levels against the substrate's, from where a common vacuum level puts them."}, "search": ["the learned potential PET-MAD, with D3's dispersion, relaxed 32 placings of 2 pairs of endings, and has a work of separation of 0.92 J/m² for this one", "ZnS(0001)A is made neutral by a partly filled outer plane, and ends, before relaxing and in 4 cells of its face, in S, Zn₄ at 2.3 Å", "Ga ends, before relaxing and in one cell of its face, in Ga, Ga at 0.8 Å, Ga at 2.2 Å, Ga at 3.0 Å", "this ZnS is the 4H polytype, with four planes of anions to a repeat"], "other_endings": ["in the same DFT with ZnS ending in another arrangement of the same planes, which ranks 0.05 J/m² behind: electron barrier 1.73 eV, hole barrier 1.71 eV, dipole −1.02 eV and work of separation 0.95 J/m², with a bare ionisation energy of 6.96 eV for ZnS and Ga–S nearest across (its joined cell's furthest atom, of S, moved 1.10 Å; less sure, for a rearranged bare slab)"], "bonding": "shortest distance across 2.32 Å (Ga–S, the film's atom first); contacts within 1.17 times their covalent radii and 0.7 Å of both atoms' shortest: Ga–S 6.0 per nm² at 2.32–2.51 Å, Ga–Zn 6.0 per nm² at 2.50–2.63 Å", "structure": {"cell_A": [[7.592, 0.0, 0.0], [-3.796, 6.575, 0.0], [0.0, 0.0, 50.4]], "symbols": "S S S Zn Zn Zn Zn S S S S Zn Zn Zn Zn S S S S Zn Zn Zn Zn S S S S Zn Zn Zn Zn S S S S Zn Zn Zn Zn S S S S Zn Zn Zn Zn S S S S Zn Zn Zn Zn S S S S Zn Zn Zn Zn S Ga Ga Ga Ga Ga Ga Ga Ga Ga Ga Ga Ga Ga Ga Ga Ga Ga Ga Ga Ga Ga Ga Ga Ga Ga Ga Ga Ga Ga Ga Ga Ga Ga Ga Ga Ga", "substrate_atoms": 64, "positions_from_the_learned_potential_A": [[1.86, 5.5, 6.66], [3.79, 2.16, 6.66], [-1.86, 5.51, 6.66], [3.79, 6.14, 7.59], [5.31, 3.52, 7.59], [3.8, 0.01, 7.54], [2.28, 3.52, 7.59], [-0.0, 0.02, 9.86], [-1.89, 3.28, 9.86], [3.8, 0.0, 9.88], [1.88, 3.28, 9.86], [5.68, 1.09, 10.64], [3.79, 4.39, 10.65], [1.91, 1.09, 10.64], [-0.0, 4.41, 10.64], [5.69, 1.1, 12.97], [3.8, 4.38, 12.97], [1.9, 1.1, 12.97], [0.0, 4.38, 12.97], [0.0, 0.0, 13.75], [-1.9, 3.29, 13.75], [0.0, 6.57, 13.75], [1.9, 3.29, 13.75], [0.0, 0.0, 16.08], [-1.9, 3.29, 16.08], [0.0, 6.57, 16.08], [1.9, 3.29, 16.08], [1.9, 5.48, 16.86], [3.8, 2.19, 16.86], [-1.9, 5.48, 16.86], [0.0, 2.19, 16.86], [1.9, 5.48, 19.19], [3.8, 2.19, 19.19], [-1.9, 5.48, 19.19], [0.0, 2.19, 19.19], [0.0, 0.0, 19.97], [-1.9, 3.29, 19.97], [0.0, 6.57, 19.97], [1.9, 3.29, 19.97], [0.0, 0.0, 22.29], [-1.9, 3.29, 22.29], [0.0, 6.57, 22.29], [1.9, 3.29, 22.29], [5.69, 1.1, 23.07], [3.8, 4.38, 23.07], [1.9, 1.1, 23.07], [0.0, 4.38, 23.07], [5.68, 1.11, 25.4], [3.77, 4.42, 25.38], [1.91, 1.05, 25.41], [0.04, 4.36, 25.4], [7.56, 0.02, 26.21], [-1.92, 3.33, 26.1], [0.02, 6.54, 26.21], [1.94, 3.24, 26.17], [7.55, 0.03, 28.55], [-1.95, 3.38, 28.4], [0.06, 6.47, 28.55], [2.03, 3.17, 28.51], [1.95, 5.36, 29.35], [3.95, 2.07, 29.35], [-1.91, 5.53, 29.4], [-0.02, 2.28, 29.1], [-0.36, 3.17, 31.22], [3.3, 5.66, 43.74], [5.86, 1.23, 43.57], [4.12, 4.22, 41.66], [5.32, 2.16, 41.05], [3.37, 5.53, 39.42], [5.98, 1.0, 38.71], [4.08, 4.28, 37.18], [5.26, 2.23, 36.44], [3.36, 5.55, 34.86], [5.9, 1.02, 34.11], [4.15, 4.33, 32.54], [4.97, 2.17, 31.75], [3.3, 1.28, 43.74], [2.06, 3.42, 43.57], [0.33, 6.42, 41.66], [1.52, 4.36, 41.05], [3.37, 1.15, 39.42], [2.18, 3.19, 38.71], [0.28, 6.48, 37.18], [1.48, 4.43, 36.45], [3.35, 1.16, 34.87], [2.23, 3.28, 34.12], [0.24, 6.46, 32.58], [1.67, 4.63, 31.81], [-0.49, 3.47, 43.74], [-1.73, 5.61, 43.57], [0.33, 2.03, 41.66], [-2.27, 6.55, 41.05], [-0.42, 3.34, 39.42], [-1.62, 5.38, 38.71], [0.28, 2.09, 37.18], [1.47, 0.05, 36.45], [-0.4, 3.28, 34.88], [-1.6, 5.36, 34.21], [0.5, 1.77, 32.83], [-2.17, 6.41, 31.75]], "relaxed_positions_A": [[1.86, 5.5, 6.66], [3.79, 2.16, 6.66], [-1.86, 5.51, 6.66], [3.79, 6.14, 7.59], [5.31, 3.52, 7.59], [3.8, 0.01, 7.54], [2.28, 3.52, 7.59], [-0.0, 0.02, 9.86], [-1.89, 3.28, 9.86], [3.8, 0.0, 9.88], [1.88, 3.28, 9.86], [5.68, 1.09, 10.64], [3.79, 4.39, 10.65], [1.91, 1.09, 10.64], [-0.0, 4.41, 10.64], [5.69, 1.1, 12.97], [3.8, 4.38, 12.97], [1.9, 1.1, 12.97], [0.0, 4.38, 12.97], [0.0, 0.0, 13.75], [-1.9, 3.29, 13.75], [0.0, 6.57, 13.75], [1.9, 3.29, 13.75], [0.0, 0.0, 16.08], [-1.9, 3.29, 16.08], [0.0, 6.57, 16.08], [1.9, 3.29, 16.08], [1.9, 5.48, 16.86], [3.8, 2.19, 16.86], [-1.9, 5.48, 16.86], [0.0, 2.19, 16.86], [1.9, 5.48, 19.19], [3.8, 2.19, 19.19], [-1.9, 5.48, 19.19], [0.0, 2.19, 19.19], [0.0, 0.0, 19.97], [-1.9, 3.29, 19.97], [0.0, 6.57, 19.97], [1.9, 3.29, 19.97], [0.0, 0.0, 22.29], [-1.9, 3.29, 22.29], [0.0, 6.57, 22.29], [1.9, 3.29, 22.29], [5.69, 1.1, 23.07], [3.8, 4.38, 23.07], [1.9, 1.1, 23.07], [0.0, 4.38, 23.07], [5.69, 1.11, 25.4], [3.78, 4.41, 25.37], [1.92, 1.05, 25.41], [0.05, 4.36, 25.4], [7.58, 0.01, 26.2], [-1.91, 3.32, 26.1], [0.03, 6.54, 26.21], [1.95, 3.24, 26.18], [7.56, 0.03, 28.54], [-1.91, 3.41, 28.39], [0.09, 6.48, 28.55], [2.07, 3.16, 28.5], [1.99, 5.33, 29.34], [4.02, 2.08, 29.33], [-1.89, 5.56, 29.41], [0.01, 2.28, 29.09], [-0.34, 3.12, 31.21], [3.26, 5.68, 43.76], [5.81, 1.25, 43.59], [4.08, 4.24, 41.69], [5.27, 2.18, 41.08], [3.33, 5.55, 39.44], [5.93, 1.01, 38.73], [4.03, 4.3, 37.2], [5.22, 2.25, 36.46], [3.29, 5.55, 34.92], [5.88, 1.02, 34.12], [4.04, 4.36, 32.6], [5.0, 2.25, 31.77], [3.26, 1.29, 43.76], [2.02, 3.44, 43.59], [0.28, 6.43, 41.69], [1.47, 4.37, 41.08], [3.33, 1.16, 39.44], [2.13, 3.21, 38.73], [0.24, 6.49, 37.2], [1.42, 4.45, 36.46], [3.33, 1.18, 34.93], [2.19, 3.26, 34.14], [0.21, 6.54, 32.63], [1.55, 4.65, 31.83], [-0.54, 3.49, 43.76], [-1.78, 5.63, 43.59], [0.28, 2.05, 41.69], [-2.32, 6.56, 41.08], [-0.47, 3.35, 39.44], [-1.66, 5.4, 38.73], [0.24, 2.11, 37.2], [1.41, 0.07, 36.43], [-0.43, 3.28, 34.89], [-1.63, 5.34, 34.21], [0.5, 1.71, 32.85], [-2.18, 6.35, 31.76]], "largest_force_eV_per_A": 0.015}, "notes_on_the_results": {"known_limit": "Against measurements of liquid metals on crystals with a gap, this method's works of separation did worse than predicting no change. They are those of ideal, clean faces, and can be many times the measured ones, above all on diamond, SiC and nitrides. ", "warnings": ["ZnS's bare levels, and so the dipole, are those of its partly filled plane, and may be far from a real surface's. So may the line-up, where the crystals hardly bond.", "Alone, the slab of ZnS has rearranged, moving an atom of S by 2.3 Å. Its bare levels are that slab's, and the work is measured against it."]}, "run_times": ["structure search with the learned potential PET-MAD and D3 (100 atoms): 263 s on 16 vCPUs (AMD EPYC).", "r²SCAN+rVV10 potentials and edges of a bulk crystal in our DFT code (8 atoms): 7 s on 16 vCPUs (AMD EPYC).", "HSE06 band edges of a bulk crystal in our DFT code (8 atoms): 20 s on 16 vCPUs (Intel Xeon).", "r²SCAN+rVV10 relaxation of a slab in our DFT code, 5 runs (36 to 100 atoms): 86 to 498 s each on 16 vCPUs (AMD EPYC, Intel Xeon).", "r²SCAN+rVV10 single point of a slab in our DFT code, 2 runs (100 atoms): 195 to 196 s each on 60 vCPUs (Intel Xeon).", "r²SCAN+rVV10 single point of a slab in our DFT code, 3 runs (36 to 64 atoms): 33 to 76 s each on 16 vCPUs (AMD EPYC)."]}